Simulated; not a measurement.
{"series": "Selective deposition: W(CO)₆ [hexacarbonyltungsten] on a layer of SiMe₃(NMe₂) [(dimethylamino)trimethylsilane] on each surface", "what_changes": "the surface", "about": "These values are gathered from the members' own records, and the series may have further members that aren't given here. A pair of members is compared in the methods that have both. The methods disagree on it if two put it in opposite orders, each by more than any stated margin, and it's otherwise too close to tell if one is within that margin. Signs are counted likewise. A percentage is null where the mean size is within the margin. Agreement between methods doesn't show that they're right.", "quantities": [{"quantity": "the whole precursor's adsorption energy on the full layer, in eV", "methods_and_checks": ["Plane-wave PAW DFT on slabs in the DFT code. Learned potentials proposed the structures, r²SCAN+rVV10 converged them, and any other method is a single point on those. Energies have no zero-point terms. Each member has the fastest of its searched reactions, by transition-state theory at 250 °C and 10 Pa, so the sort can change along the series. A product can fall back until its by-product leaves, or until a further step uses it up, which is assumed to take a second. An H atom that splits off an arriving molecule on a metal is assumed not to return. The layer is one packing in a small periodic cell, on an ideal slab, and a missing molecule repeats in every cell. A real layer has a range of gaps, and boundaries and dirt, and can spread aside to make room. A co-reactant can also change it, as by hydrolysing a silane's remaining ligands. So these numbers don't say whether a real film grows. No barrier in a layer has been checked against a measurement. Forty cases on layers were searched again, from another seed and with twice the effort. In r²SCAN+rVV10, 76 bound states moved by 0.06 eV on average (5% of the binding), and three were lower by 0.2 to 0.9 eV. 126 reactions' tops moved by 0.15 eV (13% of their mean distance from the gas's level): 12 were lower by 0.2 to 1.3 eV, and 14 higher by 0.2 to 1.0. So the fastest rate at 250 °C moved over a hundredfold on 17 of 75 faces. Both searches share their potentials and their rules for sites, and can miss the same path. These are calculated steps on ideal slabs, and no forecast of whether or where a film grows, even where the methods agree. A rule that we built on such steps called 22 of 50 published cases of selective deposition rightly (44%), where always saying “no selectivity” gets 25."], "members": [{"member": "amorphous Al₂O₃ with 7.2 OH per nm²", "r²SCAN+rVV10": -0.63, "rev-vdW-DF2": -0.54, "optB88-vdW": -0.83, "HSE06-D3(BJ)": -0.73, "ωB97M-V": -0.69}, {"member": "amorphous SiO₂ with 4.1 OH per nm²", "r²SCAN+rVV10": -0.55, "rev-vdW-DF2": -0.47, "optB88-vdW": -0.74, "HSE06-D3(BJ)": -0.64, "ωB97M-V": -0.61}, {"member": "bare W(110)", "r²SCAN+rVV10": -0.48, "rev-vdW-DF2": -0.38, "optB88-vdW": -0.62}], "agreement": {"margin": 0.1, "all methods": {"on_each_member's_sign": {"agree": 3, "disagree": 0}, "on_each_pair's_order": {"agree": 1, "disagree": 0, "too_close_to_tell": 2}}, "rev-vdW-DF2 against r²SCAN+rVV10": {"on_each_member's_sign": {"agree": 3, "disagree": 0}, "on_each_pair's_order": {"agree": 1, "disagree": 0, "too_close_to_tell": 2}, "mean_difference": 0.09, "mean_absolute_difference_as_percent_of_the_mean_size": 16.3, "mean_absolute_difference_in_changes_between_members_as_percent_of_their_mean_size": 13.3}, "optB88-vdW against r²SCAN+rVV10": {"on_each_member's_sign": {"agree": 3, "disagree": 0}, "on_each_pair's_order": {"agree": 1, "disagree": 0, "too_close_to_tell": 2}, "mean_difference": -0.177, "mean_absolute_difference_as_percent_of_the_mean_size": 31.9, "mean_absolute_difference_in_changes_between_members_as_percent_of_their_mean_size": 40.0}, "HSE06-D3(BJ) against r²SCAN+rVV10": {"on_each_member's_sign": {"agree": 2, "disagree": 0}, "on_each_pair's_order": {"agree": 0, "disagree": 0, "too_close_to_tell": 1}, "mean_difference": -0.095, "mean_absolute_difference_as_percent_of_the_mean_size": 16.1, "mean_absolute_difference_in_changes_between_members_as_percent_of_their_mean_size": null}, "ωB97M-V against r²SCAN+rVV10": {"on_each_member's_sign": {"agree": 2, "disagree": 0}, "on_each_pair's_order": {"agree": 0, "disagree": 0, "too_close_to_tell": 1}, "mean_difference": -0.06, "mean_absolute_difference_as_percent_of_the_mean_size": 10.2, "mean_absolute_difference_in_changes_between_members_as_percent_of_their_mean_size": null}}}, {"quantity": "the energy of the fastest reaction's top on the full layer, from the reactants, in eV", "methods_and_checks": ["Plane-wave PAW DFT on slabs in the DFT code. Learned potentials proposed the structures, r²SCAN+rVV10 converged them, and any other method is a single point on those. Energies have no zero-point terms. Each member has the fastest of its searched reactions, by transition-state theory at 250 °C and 10 Pa, so the sort can change along the series. A product can fall back until its by-product leaves, or until a further step uses it up, which is assumed to take a second. An H atom that splits off an arriving molecule on a metal is assumed not to return. The layer is one packing in a small periodic cell, on an ideal slab, and a missing molecule repeats in every cell. A real layer has a range of gaps, and boundaries and dirt, and can spread aside to make room. A co-reactant can also change it, as by hydrolysing a silane's remaining ligands. So these numbers don't say whether a real film grows. No barrier in a layer has been checked against a measurement. Forty cases on layers were searched again, from another seed and with twice the effort. In r²SCAN+rVV10, 76 bound states moved by 0.06 eV on average (5% of the binding), and three were lower by 0.2 to 0.9 eV. 126 reactions' tops moved by 0.15 eV (13% of their mean distance from the gas's level): 12 were lower by 0.2 to 1.3 eV, and 14 higher by 0.2 to 1.0. So the fastest rate at 250 °C moved over a hundredfold on 17 of 75 faces. Both searches share their potentials and their rules for sites, and can miss the same path. These are calculated steps on ideal slabs, and no forecast of whether or where a film grows, even where the methods agree. A rule that we built on such steps called 22 of 50 published cases of selective deposition rightly (44%), where always saying “no selectivity” gets 25."], "members": [{"member": "amorphous Al₂O₃ with 7.2 OH per nm²", "note": "W(CO)₆ → W(CO)₅* + CO. Somewhere on its path other bonds changed too, or an inhibitor was pushed up.", "r²SCAN+rVV10": 2.24, "rev-vdW-DF2": 2.62, "optB88-vdW": 2.13, "HSE06-D3(BJ)": 2.42, "ωB97M-V": 2.12}, {"member": "amorphous SiO₂ with 4.1 OH per nm²", "note": "W(CO)₆ → W(CO)₅* + CO.", "r²SCAN+rVV10": 1.65, "rev-vdW-DF2": 1.86, "optB88-vdW": 1.38, "HSE06-D3(BJ)": 1.6, "ωB97M-V": 1.31}, {"member": "bare W(110)", "note": "W(CO)₆ → W(CO)₅* + CO*. Its top is a constrained structure, and no saddle. Somewhere on its path inhibitors have moved across the face, with no barrier calculated for that.", "r²SCAN+rVV10": -0.24, "rev-vdW-DF2": 0.32, "optB88-vdW": 0.24}], "agreement": {"margin": 0.1, "all methods": {"on_each_member's_sign": {"agree": 2, "disagree": 1}, "on_each_pair's_order": {"agree": 3, "disagree": 0}}, "rev-vdW-DF2 against r²SCAN+rVV10": {"on_each_member's_sign": {"agree": 2, "disagree": 1}, "on_each_pair's_order": {"agree": 3, "disagree": 0}, "mean_difference": 0.383, "mean_absolute_difference_as_percent_of_the_mean_size": 27.8, "mean_absolute_difference_in_changes_between_members_as_percent_of_their_mean_size": 14.1}, "optB88-vdW against r²SCAN+rVV10": {"on_each_member's_sign": {"agree": 2, "disagree": 1}, "on_each_pair's_order": {"agree": 3, "disagree": 0}, "mean_difference": 0.0333, "mean_absolute_difference_as_percent_of_the_mean_size": 20.8, "mean_absolute_difference_in_changes_between_members_as_percent_of_their_mean_size": 30.2}, "HSE06-D3(BJ) against r²SCAN+rVV10": {"on_each_member's_sign": {"agree": 2, "disagree": 0}, "on_each_pair's_order": {"agree": 1, "disagree": 0}, "mean_difference": 0.065, "mean_absolute_difference_as_percent_of_the_mean_size": 5.9, "mean_absolute_difference_in_changes_between_members_as_percent_of_their_mean_size": 39.0}, "ωB97M-V against r²SCAN+rVV10": {"on_each_member's_sign": {"agree": 2, "disagree": 0}, "on_each_pair's_order": {"agree": 1, "disagree": 0}, "mean_difference": -0.23, "mean_absolute_difference_as_percent_of_the_mean_size": 11.8, "mean_absolute_difference_in_changes_between_members_as_percent_of_their_mean_size": 37.3}}}, {"quantity": "the whole precursor's adsorption energy on the layer with one molecule missing, in eV", "methods_and_checks": ["Plane-wave PAW DFT on slabs in the DFT code. Learned potentials proposed the structures, r²SCAN+rVV10 converged them, and any other method is a single point on those. Energies have no zero-point terms. Each member has the fastest of its searched reactions, by transition-state theory at 250 °C and 10 Pa, so the sort can change along the series. A product can fall back until its by-product leaves, or until a further step uses it up, which is assumed to take a second. An H atom that splits off an arriving molecule on a metal is assumed not to return. The layer is one packing in a small periodic cell, on an ideal slab, and a missing molecule repeats in every cell. A real layer has a range of gaps, and boundaries and dirt, and can spread aside to make room. A co-reactant can also change it, as by hydrolysing a silane's remaining ligands. So these numbers don't say whether a real film grows. No barrier in a layer has been checked against a measurement. Forty cases on layers were searched again, from another seed and with twice the effort. In r²SCAN+rVV10, 76 bound states moved by 0.06 eV on average (5% of the binding), and three were lower by 0.2 to 0.9 eV. 126 reactions' tops moved by 0.15 eV (13% of their mean distance from the gas's level): 12 were lower by 0.2 to 1.3 eV, and 14 higher by 0.2 to 1.0. So the fastest rate at 250 °C moved over a hundredfold on 17 of 75 faces. Both searches share their potentials and their rules for sites, and can miss the same path. These are calculated steps on ideal slabs, and no forecast of whether or where a film grows, even where the methods agree. A rule that we built on such steps called 22 of 50 published cases of selective deposition rightly (44%), where always saying “no selectivity” gets 25."], "members": [{"member": "amorphous Al₂O₃ with 7.2 OH per nm²", "r²SCAN+rVV10": -0.7, "rev-vdW-DF2": -0.5, "optB88-vdW": -0.86, "HSE06-D3(BJ)": -0.77, "ωB97M-V": -0.77}, {"member": "amorphous SiO₂ with 4.1 OH per nm²", "r²SCAN+rVV10": -0.61, "rev-vdW-DF2": -0.51, "optB88-vdW": -0.8, "HSE06-D3(BJ)": -0.71, "ωB97M-V": -0.67}, {"member": "bare W(110)", "r²SCAN+rVV10": -5.58, "rev-vdW-DF2": -4.99, "optB88-vdW": -4.77}], "agreement": {"margin": 0.1, "all methods": {"on_each_member's_sign": {"agree": 3, "disagree": 0}, "on_each_pair's_order": {"agree": 2, "disagree": 0, "too_close_to_tell": 1}}, "rev-vdW-DF2 against r²SCAN+rVV10": {"on_each_member's_sign": {"agree": 3, "disagree": 0}, "on_each_pair's_order": {"agree": 2, "disagree": 0, "too_close_to_tell": 1}, "mean_difference": 0.297, "mean_absolute_difference_as_percent_of_the_mean_size": 12.9, "mean_absolute_difference_in_changes_between_members_as_percent_of_their_mean_size": 9.9}, "optB88-vdW against r²SCAN+rVV10": {"on_each_member's_sign": {"agree": 3, "disagree": 0}, "on_each_pair's_order": {"agree": 2, "disagree": 0, "too_close_to_tell": 1}, "mean_difference": 0.153, "mean_absolute_difference_as_percent_of_the_mean_size": 16.8, "mean_absolute_difference_in_changes_between_members_as_percent_of_their_mean_size": 20.1}, "HSE06-D3(BJ) against r²SCAN+rVV10": {"on_each_member's_sign": {"agree": 2, "disagree": 0}, "on_each_pair's_order": {"agree": 0, "disagree": 0, "too_close_to_tell": 1}, "mean_difference": -0.085, "mean_absolute_difference_as_percent_of_the_mean_size": 13.0, "mean_absolute_difference_in_changes_between_members_as_percent_of_their_mean_size": null}, "ωB97M-V against r²SCAN+rVV10": {"on_each_member's_sign": {"agree": 2, "disagree": 0}, "on_each_pair's_order": {"agree": 0, "disagree": 0, "too_close_to_tell": 1}, "mean_difference": -0.065, "mean_absolute_difference_as_percent_of_the_mean_size": 9.9, "mean_absolute_difference_in_changes_between_members_as_percent_of_their_mean_size": null}}}, {"quantity": "the energy of the fastest reaction's top on the layer with one molecule missing, from the reactants, in eV", "methods_and_checks": ["Plane-wave PAW DFT on slabs in the DFT code. Learned potentials proposed the structures, r²SCAN+rVV10 converged them, and any other method is a single point on those. Energies have no zero-point terms. Each member has the fastest of its searched reactions, by transition-state theory at 250 °C and 10 Pa, so the sort can change along the series. A product can fall back until its by-product leaves, or until a further step uses it up, which is assumed to take a second. An H atom that splits off an arriving molecule on a metal is assumed not to return. The layer is one packing in a small periodic cell, on an ideal slab, and a missing molecule repeats in every cell. A real layer has a range of gaps, and boundaries and dirt, and can spread aside to make room. A co-reactant can also change it, as by hydrolysing a silane's remaining ligands. So these numbers don't say whether a real film grows. No barrier in a layer has been checked against a measurement. Forty cases on layers were searched again, from another seed and with twice the effort. In r²SCAN+rVV10, 76 bound states moved by 0.06 eV on average (5% of the binding), and three were lower by 0.2 to 0.9 eV. 126 reactions' tops moved by 0.15 eV (13% of their mean distance from the gas's level): 12 were lower by 0.2 to 1.3 eV, and 14 higher by 0.2 to 1.0. So the fastest rate at 250 °C moved over a hundredfold on 17 of 75 faces. Both searches share their potentials and their rules for sites, and can miss the same path. These are calculated steps on ideal slabs, and no forecast of whether or where a film grows, even where the methods agree. A rule that we built on such steps called 22 of 50 published cases of selective deposition rightly (44%), where always saying “no selectivity” gets 25."], "members": [{"member": "amorphous Al₂O₃ with 7.2 OH per nm²", "note": "W(CO)₆ → W(CO)₅* + CO.", "r²SCAN+rVV10": 0.76, "rev-vdW-DF2": 0.97, "optB88-vdW": 0.54, "HSE06-D3(BJ)": 0.77, "ωB97M-V": 0.72}, {"member": "amorphous SiO₂ with 4.1 OH per nm²", "note": "W(CO)₆ → W(CO)₅* + CO.", "r²SCAN+rVV10": 1.07, "rev-vdW-DF2": 1.2, "optB88-vdW": 0.81, "HSE06-D3(BJ)": 1.0, "ωB97M-V": 0.89}], "agreement": {"margin": 0.1, "all methods": {"on_each_member's_sign": {"agree": 2, "disagree": 0}, "on_each_pair's_order": {"agree": 1, "disagree": 0}}, "rev-vdW-DF2 against r²SCAN+rVV10": {"on_each_member's_sign": {"agree": 2, "disagree": 0}, "on_each_pair's_order": {"agree": 1, "disagree": 0}, "mean_difference": 0.17, "mean_absolute_difference_as_percent_of_the_mean_size": 18.6, "mean_absolute_difference_in_changes_between_members_as_percent_of_their_mean_size": 25.8}, "optB88-vdW against r²SCAN+rVV10": {"on_each_member's_sign": {"agree": 2, "disagree": 0}, "on_each_pair's_order": {"agree": 1, "disagree": 0}, "mean_difference": -0.24, "mean_absolute_difference_as_percent_of_the_mean_size": 26.2, "mean_absolute_difference_in_changes_between_members_as_percent_of_their_mean_size": 12.9}, "HSE06-D3(BJ) against r²SCAN+rVV10": {"on_each_member's_sign": {"agree": 2, "disagree": 0}, "on_each_pair's_order": {"agree": 1, "disagree": 0}, "mean_difference": -0.03, "mean_absolute_difference_as_percent_of_the_mean_size": 4.4, "mean_absolute_difference_in_changes_between_members_as_percent_of_their_mean_size": 25.8}, "ωB97M-V against r²SCAN+rVV10": {"on_each_member's_sign": {"agree": 2, "disagree": 0}, "on_each_pair's_order": {"agree": 1, "disagree": 0}, "mean_difference": -0.11, "mean_absolute_difference_as_percent_of_the_mean_size": 12.0, "mean_absolute_difference_in_changes_between_members_as_percent_of_their_mean_size": 45.2}}}]}